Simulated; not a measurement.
{"material": "amorphous Al₇₄Si₁₉Ti₇ oxide", "family": "silicate, aluminate and oxynitride glasses", "design": {"Al": 74, "Mg": 0, "Sr": 0, "La": 0, "Y": 0, "Sc": 0, "Ta": 0, "Ti": 7, "nitrogen": 0}, "nominal_atomic_percent": {"Al": 28.14, "Si": 7.22, "Ti": 2.66, "O": 61.98}, "method": "One small cell of this glass, which a learned potential quenched from the melt. r²SCAN in the DFT code relaxed the atoms without spin, in a cell whose volume the potential had set, and HSE06 was run on the result. A gap lies between a cell's highest filled and lowest empty levels at Γ, so tail and defect states count. The formation energy is from the elements' crystals and O₂ and N₂ molecules, with no correction. The quench is many orders of magnitude faster than any real melt's, and the glass has no hydrogen or pores, so a deposited film may be denser or lighter. This composition may crystallise or unmix when it is really melted.", "check_against_measurements": "None of these values has been checked against measurements.", "atoms_in_the_cell": {"Al": 22, "O": 49, "Si": 6, "Ti": 2}, "shows_crystalline_order": false, "formation_energy_ev_per_atom": -3.071, "r2scan_gap_ev": 2.962, "hse06_gap_ev": 4.345, "relaxation": {"converged": true, "steps": 6, "energy_change_ev": -0.089, "largest_force_left_ev_per_angstrom": 0.04}, "structure_from_the_learned_potential": {"cubic_cell_side_angstrom": 9.882, "positions_angstrom": {"Al": [[0.612, 5.139, 6.195], [7.216, 0.82, 2.959], [3.042, 4.966, 4.385], [9.624, 7.913, 7.827], [3.085, 3.06, 6.809], [5.413, 3.196, 1.962], [8.052, 2.81, 6.106], [3.216, 0.438, 5.174], [1.637, 8.86, 0.253], [5.689, 6.317, 1.429], [2.337, 7.83, 7.258], [8.579, 3.896, 8.539], [4.583, 9.232, 2.186], [1.75, 6.705, 2.698], [1.315, 2.245, 9.29], [8.985, 6.646, 0.573], [9.135, 1.121, 0.432], [5.63, 2.703, 8.631], [6.27, 7.789, 7.461], [6.889, 8.864, 0.418], [0.726, 0.856, 6.598], [5.493, 2.646, 4.902]], "O": [[0.892, 9.125, 7.303], [1.137, 2.597, 2.641], [9.046, 2.531, 4.575], [9.448, 2.589, 9.394], [7.816, 9.632, 4.197], [5.473, 6.448, 4.939], [5.895, 6.144, 7.71], [6.604, 1.567, 5.8], [2.11, 8.042, 1.701], [1.786, 2.092, 7.604], [2.285, 4.934, 2.667], [6.094, 2.147, 3.256], [7.248, 7.182, 0.892], [8.165, 9.776, 9.717], [0.187, 7.805, 9.585], [8.871, 1.119, 6.689], [4.626, 1.221, 8.389], [5.829, 8.769, 6.066], [7.614, 6.036, 3.845], [2.229, 4.332, 5.859], [8.68, 1.523, 2.137], [5.616, 8.72, 8.988], [3.3, 6.397, 7.732], [0.799, 6.684, 7.043], [4.18, 9.662, 3.826], [6.008, 2.885, 0.405], [2.079, 3.49, 0.31], [3.274, 8.665, 5.978], [9.79, 6.52, 2.219], [7.987, 8.205, 7.282], [8.91, 4.139, 2.546], [8.78, 5.348, 9.395], [1.58, 0.867, 5.126], [2.841, 6.741, 4.198], [5.894, 4.895, 2.515], [9.308, 4.038, 6.884], [4.888, 7.521, 2.481], [7.154, 3.111, 7.823], [0.276, 5.557, 4.521], [6.832, 3.953, 5.168], [4.606, 4.213, 4.479], [6.29, 9.705, 1.839], [2.901, 8.845, 8.751], [3.741, 2.843, 2.243], [3.875, 0.057, 0.793], [1.002, 0.661, 0.233], [4.331, 3.908, 7.918], [4.718, 5.712, 0.108], [3.988, 1.981, 5.702]], "Si": [[6.202, 5.159, 4.226], [4.522, 5.584, 8.372], [9.471, 2.7, 3.072], [2.323, 3.445, 1.889], [4.258, 9.734, 9.128], [9.049, 5.54, 3.372]], "Ti": [[4.413, 7.843, 4.642], [7.462, 9.821, 5.92]]}}, "structure_relaxed_by_dft": {"cubic_cell_side_angstrom": 9.882, "positions_angstrom": {"Al": [[0.612, 5.139, 6.205], [7.21, 0.826, 2.955], [3.038, 4.984, 4.392], [9.637, 7.908, 7.831], [3.091, 3.06, 6.817], [5.393, 3.186, 1.959], [8.063, 2.79, 6.114], [3.181, 0.45, 5.14], [1.64, 8.866, 0.251], [5.693, 6.316, 1.43], [2.35, 7.833, 7.25], [8.565, 3.914, 8.542], [4.578, 9.234, 2.177], [1.754, 6.71, 2.693], [1.304, 2.262, 9.297], [8.994, 6.653, 0.58], [9.129, 1.137, 0.43], [5.63, 2.69, 8.638], [6.315, 7.746, 7.453], [6.901, 8.872, 0.414], [0.72, 0.847, 6.595], [5.485, 2.646, 4.907]], "O": [[0.908, 9.122, 7.31], [1.124, 2.604, 2.644], [9.011, 2.533, 4.567], [9.441, 2.605, 9.4], [7.801, 9.648, 4.21], [5.406, 6.404, 4.93], [5.961, 6.1, 7.735], [6.587, 1.55, 5.814], [2.127, 8.044, 1.696], [1.788, 2.091, 7.613], [2.294, 4.94, 2.663], [6.07, 2.136, 3.258], [7.253, 7.188, 0.882], [8.152, 9.809, 9.704], [0.188, 7.816, 9.594], [8.87, 1.109, 6.688], [4.654, 1.2, 8.371], [5.854, 8.709, 6.044], [7.61, 6.038, 3.882], [2.228, 4.335, 5.866], [8.668, 1.54, 2.133], [5.626, 8.696, 8.989], [3.369, 6.429, 7.689], [0.821, 6.678, 7.059], [4.15, 9.642, 3.815], [6.008, 2.883, 0.41], [2.067, 3.51, 0.311], [3.27, 8.685, 5.958], [9.785, 6.532, 2.238], [8.009, 8.213, 7.294], [8.906, 4.156, 2.548], [8.785, 5.365, 9.393], [1.55, 0.869, 5.113], [2.822, 6.756, 4.204], [5.903, 4.886, 2.509], [9.31, 4.033, 6.893], [4.908, 7.529, 2.496], [7.155, 3.102, 7.825], [0.273, 5.551, 4.531], [6.816, 3.944, 5.17], [4.592, 4.195, 4.452], [6.292, 9.703, 1.837], [2.916, 8.839, 8.755], [3.721, 2.827, 2.23], [3.894, 0.082, 0.786], [0.998, 0.669, 0.236], [4.334, 3.91, 7.933], [4.714, 5.729, 0.103], [3.973, 1.978, 5.695]], "Si": [[6.198, 5.142, 4.215], [4.556, 5.591, 8.367], [9.452, 2.711, 3.076], [2.307, 3.445, 1.893], [4.278, 9.717, 9.125], [9.041, 5.545, 3.382]], "Ti": [[4.43, 7.85, 4.651], [7.451, 9.836, 5.918]]}}, "run_times": ["a learned potential's quench at 7 K/ps in LAMMPS, 4 melts to a run, 4 runs (397 to 400 atoms): 2,873 to 3,052 s each on 4 vCPUs (Intel Xeon).", "a learned potential's quench of 6 small cells in LAMMPS (79 atoms): 176 s on 4 vCPUs (AMD EPYC).", "r²SCAN relaxation, 6 runs (76 to 79 atoms): 17 to 47 s each on 16 vCPUs (AMD EPYC, Intel Xeon).", "r²SCAN single point, 6 runs (76 to 79 atoms): 5 to 8 s each on 16 vCPUs (AMD EPYC, Intel Xeon).", "HSE06 single point, 6 runs (76 to 79 atoms): 15 to 28 s each on 16 vCPUs (AMD EPYC, Intel Xeon)."]}